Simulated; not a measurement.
{"formula": "AgB2O4", "space_group": "I-42d", "property": "phonon spectrum", "method": {"name": "harmonic phonons by finite displacements in r²SCAN", "program": "The DFT code for the forces and phonopy 4.13 for the interpolation, with our own scripts for the force constants and sums", "known_error": "In our tests of r²SCAN on magnetic insulators, mostly with a U, the highest optical frequency at Γ, without any longitudinal shift, was typically 1% from the measured one and at worst 35% (17 crystals), and the entropy, which lacks the spins' part, up to 22% too low (4)."}, "notes": ["The force constants are from frozen waves at 4 distinct wavevectors, on a superlattice that is at least 11 Å across.", "Its magnetic state has less symmetry than its space group, as has any distortion that comes with it, which can split modes, and where it makes two kinds of one named point, the softer is listed.", "The LO–TO splitting is from Born charges and ε∞ found by perturbation theory with PBEsol+U, on the crystal as relaxed in PBEsol+U, with a U of 5 eV on Ag, so the longitudinal modes and the highest frequency are less sure than the rest.", "The sums over the modes are given whether or not the crystal survives to each temperature, and leave out anharmonicity, thermal expansion and the spins' part.", "The forces are those of its calculated ferrimagnetic order at 0 K.", "An instability between the calculated wavevectors could be missed, as could a weak one to a uniform strain.", "The Debye temperature is that of a Debye spectrum with the same mean frequency, and can lie far from the usual one, which rests on the sound waves.", "The dispersion's lines are in the reciprocal axes of the conventional cell, and run from Γ up to the wave that doubles the primitive cell. A point with * is interpolated, which is least sure for the lowest branches, and can make a real mode imaginary. At ζ = 0 the longitudinal modes have their shift for that direction. The moments make some equivalent directions unlike. Each line is only one of those, and its indices don't say which. Only the lowest and the highest modes are listed, and … stands for the rest.", "Wavevectors q are in the reciprocal axes of the conventional cell. After ≡ comes the shortest equivalent one.", "The remaining notes are on the crystal's structure and ground state.", "r²SCAN can choose the wrong magnetic order, or give one to a crystal that really has none."], "caution": "The crystal's structure or ground state is in some doubt; see the notes after the results.", "structure": {"cell": {"a": 11.909, "c": 5.828}, "sites": [["Ag", "4a", 0, 0, 0], ["Ag", "8d", 0.4194, 0.25, 0.125], ["B", "8d", 0.9997, 0.25, 0.125], ["B", "16e", 0.1492, 0.6851, 0.4451], ["O", "8d", 0.2448, 0.25, 0.125], ["O", "8d", 0.5944, 0.25, 0.125], ["O", "16e", 0.0694, 0.6685, 0.2531], ["O", "16e", 0.0724, 0.1821, 0.2794]], "relaxed_in": "r²SCAN", "starting_structure": "a guess, made by putting other elements into another crystal's structure, and relaxing or resizing it with learned potentials"}, "values": {"has_imaginary_modes": false, "highest_frequency_cm-1": 1141, "optical_frequencies_at_gamma_cm-1": [78, 83, 91, 95, 95, 96, 144, 144, 147, 155, 163, 163, 169, 169, 173, 187, 189, 217, 218, 222, 222, 228, 236, 236, 272, 272, 286, 290, 304, 320, 320, 336, 345, 351, 359, 359, 373, 388, 390, 390, 403, 403, 441, 441, 444, 448, 463, 463, 472, 493, 495, 539, 539, 546, 551, 551, 556, 572, 574, 576, 593, 593, 595, 612, 646, 646, 650, 655, 672, 681, 692, 692, 708, 739, 746, 746, 760, 766, 766, 808, 829, 829, 835, 842, 842, 842, 850, 857, 879, 883, 883, 888, 888, 897, 899, 902, 910, 910, 923, 923, 925, 949, 949, 956, 966, 968, 970, 975, 975, 976, 995, 1020, 1035, 1035, 1047, 1051, 1068, 1081, 1081, 1082, 1108, 1108, 1136], "frequencies_at_zone_boundary_cm-1": {"q = (0, 0, 1) ≡ (1, 0, 0)": [68, 68, 82, 82, 85, 85, 96, 96, 111, 111, 117, 117, 144, 144, 171, 171, 180, 180, 199, 199, 217, 218, 234, 234, 238, 239, 272, 272, 274, 274, 313, 313, 322, 322, 331, 332, 335, 335, 359, 359, 368, 368, 418, 418, 429, 430, 447, 448, 460, 460, 461, 461, 469, 469, 495, 496, 560, 560, 564, 564, 566, 566, 615, 616, 624, 624, 627, 627, 629, 629, 675, 675, 683, 684, 697, 697, 744, 744, 760, 760, 776, 776, 810, 810, 830, 830, 838, 839, 843, 843, 860, 860, 869, 872, 884, 885, 902, 902, 907, 908, 921, 921, 945, 945, 955, 955, 970, 970, 974, 975, 986, 986, 993, 994, 1029, 1029, 1044, 1044, 1052, 1052, 1082, 1083, 1109, 1109, 1133, 1135], "q = (1/2, 1/2, 0)": [72, 72, 78, 78, 84, 84, 102, 102, 122, 122, 141, 141, 149, 149, 158, 158, 170, 170, 186, 186, 204, 204, 230, 230, 254, 254, 258, 258, 275, 275, 289, 289, 310, 310, 351, 351, 354, 354, 366, 366, 378, 378, 401, 401, 425, 425, 454, 454, 460, 460, 467, 467, 468, 468, 532, 532, 542, 542, 562, 562, 570, 570, 594, 594, 606, 606, 623, 623, 658, 659, 664, 664, 679, 679, 707, 707, 732, 732, 763, 764, 778, 778, 804, 804, 834, 834, 842, 842, 848, 848, 859, 860, 882, 883, 887, 888, 898, 898, 905, 906, 926, 926, 938, 939, 952, 952, 961, 961, 970, 970, 977, 978, 1001, 1002, 1034, 1034, 1043, 1043, 1060, 1060, 1073, 1073, 1114, 1115, 1130, 1130], "q = (1/2, 0, 1/2)": [81, 83, 86, 88, 92, 93, 107, 134, 135, 141, 147, 149, 155, 158, 167, 169, 170, 173, 203, 211, 219, 221, 232, 234, 238, 241, 247, 249, 258, 266, 276, 285, 303, 311, 321, 324, 328, 330, 363, 374, 376, 383, 412, 413, 414, 426, 441, 442, 459, 461, 482, 489, 501, 504, 506, 519, 526, 530, 542, 543, 549, 556, 578, 600, 619, 633, 649, 655, 664, 676, 680, 690, 691, 693, 710, 717, 721, 734, 747, 751, 766, 768, 768, 781, 790, 805, 844, 846, 850, 851, 866, 871, 876, 878, 887, 892, 892, 911, 913, 920, 926, 927, 942, 944, 949, 957, 972, 977, 982, 984, 997, 1008, 1011, 1017, 1020, 1025, 1033, 1037, 1053, 1055, 1057, 1069, 1099, 1112, 1114, 1134]}, "dispersion_cm-1": {"(ζ, 0, 0)": {"ζ = 0": [0, 0, 0, 78, 83, 91, 95, 95, 96, 144, 144, 147, 155, 163, 164, 169, 169, 173, 187, "…", 1082, 1103, 1108, 1124, 1136], "ζ = 1/2*": [49, 54, 79, 82, 82, 89, 94, 98, 114, 127, 134, 142, 144, 152, 153, 169, "…", 1084, 1106, 1112, 1124, 1141], "ζ = 1": [68, 68, 82, 82, 85, 85, 96, 96, 111, 111, 117, 117, 144, 144, 171, 171, 180, 180, 199, 199, 217, 217, "…", 1082, 1083, 1109, 1109, 1133, 1135]}, "(ζ, ζ, 0)": {"ζ = 0": [0, 0, 0, 78, 83, 91, 95, 95, 96, 144, 144, 147, 155, 163, 164, 169, 169, 173, 187, "…", 1082, 1103, 1108, 1124, 1136], "ζ = 1/4*": [41, 50, 69, 79, 82, 88, 97, 99, 102, 125, 143, 148, 152, 156, 158, "…", 1081, 1107, 1114, 1126, 1134], "ζ = 1/2": [72, 72, 78, 78, 84, 84, 102, 102, 122, 122, 141, 141, 149, 149, 158, 158, 170, 170, 186, "…", 1073, 1114, 1115, 1130, 1130]}, "(0, 0, ζ)": {"ζ = 0": [0, 0, 0, 78, 83, 91, 95, 95, 96, 144, 144, 147, 155, 163, 163, 169, 169, 179, 187, 189, 217, "…", 1068, 1081, 1081, 1082, 1082, 1108, 1108, 1136], "ζ = 1/2*": [83, 84, 87, 87, 91, 94, 113, 113, 143, 150, 150, 152, 157, 161, 161, 162, 179, 179, 204, 211, "…", 1055, 1057, 1101, 1114, 1114, 1134], "ζ = 1": [68, 68, 82, 82, 85, 85, 96, 96, 111, 111, 117, 117, 144, 144, 171, 171, 180, 180, 199, 199, 217, 217, "…", 1082, 1083, 1109, 1109, 1133, 1135]}}, "density_of_states": {"bin_width_cm-1": 100, "percent_of_modes": [5, 10, 10, 8, 9, 8, 8, 7, 11, 12, 8, 3]}, "mean_frequency_cm-1": 590, "mean_frequency_by_element_cm-1": {"Ag": 157, "B": 823, "O": 582}, "debye_temperature_of_the_mean_frequency_K": 1132, "widest_gap_cm-1": 0, "zero_point_energy_meV_per_atom": 109.8, "vibrational_free_energy_meV_per_atom": {"50 K": 110, "100 K": 109, "200 K": 104, "298 K": 94, "600 K": 37, "1000 K": -88}, "vibrational_entropy_J_per_K_mol_atoms": {"50 K": 0.7, "100 K": 2.7, "200 K": 7.3, "298 K": 11.9, "600 K": 24.1, "1000 K": 35.3}, "isochoric_heat_capacity_J_per_K_mol_atoms": {"50 K": 1.6, "100 K": 4.4, "200 K": 9.5, "298 K": 13.7, "600 K": 20.6, "1000 K": 23.1}, "isochoric_specific_heat_at_298_K_J_per_g_K": 0.496, "mean_on_site_force_constant_N_per_m": {"Ag": 217, "B": 470, "O": 387}, "rms_displacement_along_one_axis_at_298_K_Å": {"Ag": 0.072, "B": 0.062, "O": 0.068}, "rms_displacement_along_one_axis_at_0_K_Å": {"Ag": 0.035, "B": 0.049, "O": 0.05}, "rms_displacement_by_axis_at_298_K_Å": {"Ag": {"c": 0.075, "perpendicular to c": 0.071}, "B": {"c": 0.063, "perpendicular to c": 0.061}, "O": {"c": 0.071, "perpendicular to c": 0.066}}}, "ground_state": {"method": "r²SCAN", "program": "dft", "energy_above_hull_meV_per_atom": 0, "magnetic_order": "ferrimagnetic", "kind_of_order_is_decided_in_this_method": false}, "notes_on_the_results": {"notes": ["The optical frequencies at Γ are without the shift of the longitudinal modes, which takes none above the highest.", "The zone's boundary is listed only where a wave doubles the cell. The softest mode there has 64% of its kinetic energy on Ag and 29% on O.", "The spectrum has no gap wider than 6 cm⁻¹.", "The remaining notes are on the crystal's structure and ground state.", "The magnetic order is undecided, since the lowest states are too close to rank with confidence.", "Without a U, the gap in r²SCAN of a compound with moments on an open d shell can be several times too narrow."]}, "run_times": {"this_property": ["r²SCAN single point, 286 runs (spin-polarised): from 61 s (42 atoms, 128 k-points) to 4.5 min (84 atoms, 64 k-points) on 16 vCPUs, summing to 13 h.", "PBEsol+U single point, 2 runs (42 atoms, 24 k-points, spin-polarised): 45 to 46 s each on 4 vCPUs (AMD EPYC).", "PBEsol+U single point, 2 runs (42 atoms, spin-polarised): 41 s (160 k-points) and 44 s (192 k-points) on 16 vCPUs (AMD EPYC).", "PBEsol+U search for the lowest filling of the orbitals (42 atoms, 3×3×3 k-mesh, spin-polarised, light settings): 57 s on 4 vCPUs (AMD EPYC).", "PBEsol+U relaxation (42 atoms, 45 k-points, spin-polarised, 5 steps): 25 s on 16 vCPUs (AMD EPYC).", "PBEsol+U single point with band energies, 2 runs (42 atoms, 160 k-points, spin-polarised): 42 s (bands at 9 k-points) and 82 s (bands at 61 k-points) on 16 vCPUs (AMD EPYC).", "PBEsol+U DFPT permittivity and Born charges with their ground state (42 atoms, 160 k-points, further k-points of its own for the field's response, spin-polarised): 3.8 min on 16 vCPUs (AMD EPYC).", "phonopy, phonon spectrum and thermal properties from given force constants (42 atoms): 26 s on 4 vCPUs (AMD EPYC).", "phonopy, phonon density of states from given force constants (42 atoms): 11 s on 4 vCPUs (AMD EPYC).", "phonopy, phonon dispersion from given force constants (42 atoms): 3 s on 4 vCPUs (AMD EPYC).", "Together these used 205 vCPU-hours."]}}